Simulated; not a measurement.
{"formula": "SrB2Se4", "space_group": "P2_1/c", "property": "band gap", "method": {"name": "HSE06, without phonons or spin–orbit coupling, but for the values that name the coupling", "program": "dft", "known_error": "In our tests on 150 semiconductors to which it gave 1 to 4 eV, HSE06 missed the measured gap by 0.3 eV on average, and was up to about 1 eV too narrow in ionic ones."}, "caution": "The crystal's structure or ground state is in some doubt; see the notes after the results.", "structure": {"cell": {"a": 6.808, "b": 15.038, "c": 6.51, "beta": 109.96}, "sites": [["Sr", "4e", 0.1873, 0.1034, 0.2906], ["B", "4e", 0.2711, 0.7269, 0.8295], ["B", "4e", 0.4672, 0.5834, 0.5771], ["Se", "4e", 0.0793, 0.7396, 0.0142], ["Se", "4e", 0.2601, 0.006, 0.8588], ["Se", "4e", 0.3751, 0.5973, 0.8446], ["Se", "4e", 0.4646, 0.197, 0.0496]], "relaxed_in": "r²SCAN", "starting_structure": "a guess, made by putting other elements into another crystal's structure, and relaxing or resizing it with learned potentials"}, "values": {"band_gap_eV": 3.1, "gap_type": "direct", "valence_top_at": "Γ", "conduction_bottom_at": "Γ", "least_direct_gap_eV": 3.1, "band_gap_with_spin_orbit_eV": 3.08}, "ground_state": {"method": "r²SCAN", "program": "dft", "energy_above_hull_meV_per_atom": 20, "band_gap_eV": 2.55, "magnetic_order": "none"}, "notes_on_the_results": {"notes": ["The gap with spin–orbit coupling is HSE06's, less the 0.02 eV that the coupling takes from the gap in r²SCAN on this structure.", "The remaining notes are on the crystal's structure and ground state.", "Another structure of this formula, one from our own calculations in space group Cccm, lies 11 meV per atom below the crystal."]}, "run_times": {"this_property": ["HSE06 single point with band energies (28 atoms, 18 k-points, bands at 8 k-points): 42 s on 32 vCPUs (AMD EPYC).", "r²SCAN+SOC single point with band energies (28 atoms, 18 k-points, with a search for the band edges over many further k-points): 38 s on 16 vCPUs (AMD EPYC).", "Together these used 33 vCPU-minutes.", "Of these, the runs added for a study of the band edges with spin–orbit coupling (methods run: r²SCAN+SOC) used 10 vCPU-minutes.", "A calculation may also rest on runs that weren't added for it."]}}